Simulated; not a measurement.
{"material": "Cmcm TaB(111) on P-3m1 CaMg₂Bi₂(10-11)", "family": "metals on semiconductors and insulators", "design": {"substrate": "CaMg2Bi2", "film": "TaB", "fit": 1}, "method": "One abrupt interface between two stoichiometric slabs in vacuum, at 0 K, with the film strained to the substrate. Indices are on the axes of each space group's standard setting. Each crystal was relaxed beforehand in r²SCAN+rVV10 in VASP. The learned potential PET-MAD ranked its faces and endings, and with D3 chose the arrangement, and but for magnetic metals and some other magnets set the film's thinning and inner displacements and each slab's far face, which DFT holds as they are. r²SCAN+rVV10 in our DFT code (PAW, 480 eV, dipole correction) relaxed up to 6 Å on each side of the interface, and the same atoms of each slab alone, for up to three pairs of endings. The values are those of the pair with the highest work of separation less the cost of its two cuts, which is the potential's less what the bare slabs gain in DFT. Band edges are those of the unstrained bulk crystals in HSE06, plus any spin–orbit shift, lined up by the atoms' potentials in each slab's middle, and followed to the interface along any field there. The spin–orbit shifts of CaMg₂Bi₂ are HSE06's own, on that build. They're how far the whole zone's edges move, against the mean potential, when the coupling is turned on.", "check_against_measurements": {"summary": "The barriers were compared with published measurements on 249 pairs, whatever face was measured and with a pair's two barriers related by its measured gap, and were 0.45 eV off for electrons and 0.53 for holes (root mean square), with the largest misses on wide gaps. Their differences between two substrates under one metal beat predicting none, though for electrons only narrowly without the gaps of over 5 eV, but those between two metals on one substrate didn't: they were 0.44 eV off against 0.38, though 70% of those measured at 0.2 eV or more had the right sign. The works were compared with those of 62 pairs, mostly from liquid drops on ceramics or glass and then raised by 28% (the median by which the solid metals' calculated surface energies exceed their liquids' measured surface tensions), and were 0.76 J/m² too high on average, most of all on nitrides, SiC and diamond, and their differences were worse than predicting none (1.04 against 0.54 J/m²). The dipole is unchecked. Where two metals' barriers were calculated to differ by 0.65 eV or more, the measured difference was typically a third of that, so a ranking of metals is the calculation's, and may not hold in real contacts. The 25 electron barriers that were calculated at 0.6 eV or less, with 1.5 eV or more for holes, were 0.5 eV too low on average. About a fifth of the library was added after this comparison: most of its magnets, ordered alloys and semimetals, every crystal of over 24 atoms, and those with Pr, Nd or a noble gas. Eleven electron barriers with those metals, seven of them Cr's, were then 0.77 eV off, or 0.43 without Cr on BN, which was 2.2 eV too low. Three more were stopped unfinished.", "properties": {"electron barrier": {"bar": "missed, with an error in a change of substrate of 0.63 eV, against a bar of 0.40 and 1.31 for predicting no change", "least_change_taken_as_resolved": "0.65 eV"}, "hole barrier": {"bar": "missed, with an error in a change of substrate of 0.80 eV, against a bar of 0.40 and 1.71 for predicting no change", "least_change_taken_as_resolved": "0.8 eV"}}, "failed": {"a barrier's change between two metals on one substrate": "an error of 0.44 eV, against a bar of 0.40 and 0.38 for predicting no change", "work of separation": "an error in a change of 1.04 J/m², against a bar of 0.45 and 0.54 for predicting no change"}}, "known_limit": "Against measurements of liquid metals on crystals with a gap, this method's works of separation did worse than predicting no change. They are those of ideal, clean faces, and can be many times the measured ones, above all on diamond, SiC and nitrides.", "warnings": ["Nothing tests how far the two crystals would react in time, or whether this interface could be grown. Other faces, endings or oxygen contents can give very different values."], "caution": "Some of these results are doubtful; see the notes after them.", "substrate": {"formula": "CaMg2Bi2", "space_group": "P-3m1", "lattice_lengths_A": [4.734, 4.734, 7.651], "face": "(10-11)", "cells_in_the_ending": 1, "outer_planes_before_relaxing": "Mg, Bi at 0.7 Å, Ca at 1.1 Å, Bi at 1.4 Å", "on_the_relaxed_bare_face": "each element's outermost atom lies at a depth of 0.0 Å for Mg, 0.3 Å for Bi and 0.9 Å for Ca", "hse06_gap_eV": 0.5, "r2scan_rvv10_gap_without_spin_orbit_coupling_eV": 1.05, "spin_orbit_coupling_included": true, "bare_ionisation_energy_eV": 3.24, "bare_electron_affinity_eV": 2.74}, "film": {"formula": "TaB", "space_group": "Cmcm", "lattice_lengths_A": [3.273, 8.664, 3.15], "face": "(111)", "cells_in_the_ending": 1, "outer_planes_before_relaxing": "TaB, TaB at 0.7 Å, TaB at 2.3 Å, TaB at 2.9 Å", "on_the_relaxed_bare_face": "each element's outermost atom lies at a depth of 0.0 Å for B and 0.1 Å for Ta", "note": "The lattice lengths are the unstrained crystal's, and the bare levels the strained film's.", "bare_work_function_eV": 4.37}, "fit": "2 cells of TaB(111) on 1 of CaMg₂Bi₂(10-11), with [1-10] along [1-210], in 41.1 Å² and 83 atoms; the film is strained by +2.2% and −1.2% in the plane and −0.1% along its normal", "values": {"electron_barrier_eV": null, "hole_barrier_eV": null, "work_of_separation_J_per_m2": 1.65, "shortest_distance_across_A": 2.23, "interface_dipole_eV": null}, "standard_errors": {"electron_barrier_eV": null, "hole_barrier_eV": null, "interface_dipole_eV": null}, "definitions": {"electron_barrier_eV": "The substrate's conduction edge less the Fermi level.", "hole_barrier_eV": "The Fermi level less the substrate's valence edge.", "work_of_separation_J_per_m2": "The energy to part the interface into two relaxed slabs, with the film still strained.", "shortest_distance_across_A": "The shortest distance between an atom of the substrate and one of the film.", "interface_dipole_eV": "How far joining raises the film's levels against the substrate's, from where a common vacuum level puts them.", "standard_errors": "Rough allowances for tied endings, a field in a slab, charge in r²SCAN's bands or a semimetal's gap on the k-mesh. They aren't statistical, and leave out the method's own error."}, "search": ["the learned potential PET-MAD, with D3's dispersion, relaxed 32 placings, and has a work of separation of 1.93 J/m² for this one", "CaMg₂Bi₂ ends, before relaxing and in one cell of its face, in Mg, Bi at 0.7 Å, Ca at 1.1 Å, Bi at 1.4 Å", "TaB ends, before relaxing and in one cell of its face, in TaB, TaB at 0.7 Å, TaB at 2.3 Å, TaB at 2.9 Å"], "other_endings": [], "bonding": "shortest distance across 2.23 Å (B–Mg, the film's atom first); contacts within 1.17 times their covalent radii and 0.7 Å of both atoms' shortest: B–Mg 2.4 per nm² at 2.23 Å, B–Ca 2.4 per nm² at 2.80 Å, Ta–Bi 4.9 per nm² at 3.03–3.10 Å", "structure": {"cell_A": [[4.734, 0.0, 0.0], [-2.367, 8.68, 0.0], [0.0, 0.0, 50.4]], "symbols": "Mg Bi Ca Bi Mg Mg Bi Ca Bi Mg Mg Bi Ca Bi Mg Mg Bi Ca Bi Mg Mg Bi Ca Bi Mg Mg Bi Ca Bi Mg Mg Bi Ca Bi Mg B Ta Ta B B Ta Ta B B Ta Ta B B Ta Ta B B Ta Ta B B Ta Ta B B Ta Ta B B Ta Ta B B Ta Ta B B Ta Ta B B Ta Ta B B Ta Ta B", "substrate_atoms": 35, "positions_from_the_learned_potential_A": [[-0.01, 2.02, 6.8], [2.36, 3.54, 7.11], [-0.0, 5.81, 7.67], [2.36, 8.03, 7.74], [2.36, 0.82, 8.62], [2.37, 3.85, 10.03], [-0.0, 5.39, 10.85], [2.37, 7.7, 11.09], [2.37, 1.27, 11.5], [0.0, 2.79, 12.24], [-0.0, 5.82, 13.71], [2.37, 7.34, 14.45], [2.37, 0.93, 14.78], [-0.0, 3.21, 15.11], [2.37, 4.73, 15.85], [2.37, 7.76, 17.33], [2.37, 0.6, 18.06], [0.0, 2.87, 18.4], [2.37, 5.14, 18.73], [0.0, 6.67, 19.46], [2.37, 1.01, 20.94], [0.0, 2.53, 21.68], [2.37, 4.81, 22.01], [-0.0, 7.08, 22.34], [2.37, 8.6, 23.08], [-0.0, 2.95, 24.56], [2.37, 4.47, 25.29], [-0.0, 6.77, 25.61], [0.02, 0.33, 25.97], [2.41, 1.83, 26.62], [2.28, 5.02, 28.09], [-0.11, 6.54, 28.92], [2.17, 8.64, 29.43], [2.25, 2.29, 29.47], [-0.1, 3.91, 29.91], [3.55, 0.18, 43.6], [0.04, 2.19, 43.44], [-1.16, 8.26, 43.01], [2.53, 1.56, 43.03], [-0.06, 6.78, 41.49], [3.62, 0.09, 41.28], [1.22, 1.82, 40.87], [-1.03, 8.15, 40.67], [2.3, 0.34, 39.3], [0.06, 6.67, 39.11], [2.4, 8.41, 38.67], [1.34, 1.71, 38.48], [-1.24, 6.92, 37.12], [2.43, 0.23, 36.93], [0.03, 1.96, 36.49], [-2.2, 8.29, 36.29], [1.13, 0.48, 34.92], [-1.12, 6.82, 34.71], [1.22, 8.54, 34.31], [0.16, 1.85, 34.13], [2.32, 7.06, 32.58], [1.28, 0.39, 32.59], [3.6, 2.1, 32.16], [1.33, 8.46, 32.01], [-0.0, 4.52, 43.6], [1.22, 6.53, 43.44], [2.39, 3.92, 43.01], [-1.02, 5.9, 43.03], [3.49, 2.44, 41.49], [0.07, 4.43, 41.28], [2.4, 6.16, 40.87], [2.52, 3.81, 40.67], [-1.25, 4.68, 39.3], [3.61, 2.33, 39.11], [1.21, 4.07, 38.67], [2.52, 6.05, 38.48], [2.31, 2.58, 37.12], [-1.12, 4.57, 36.93], [1.22, 6.31, 36.48], [1.35, 3.95, 36.3], [2.31, 4.83, 34.92], [2.43, 2.47, 34.74], [0.02, 4.22, 34.35], [1.34, 6.2, 34.09], [1.09, 2.73, 32.72], [2.44, 4.71, 32.58], [0.06, 6.45, 32.05], [0.1, 4.1, 32.11]], "relaxed_positions_A": [[-0.01, 2.02, 6.8], [2.36, 3.54, 7.11], [-0.0, 5.81, 7.67], [2.36, 8.03, 7.74], [2.36, 0.82, 8.62], [2.37, 3.85, 10.03], [-0.0, 5.39, 10.85], [2.37, 7.7, 11.09], [2.37, 1.27, 11.5], [0.0, 2.79, 12.24], [0.0, 5.82, 13.71], [2.37, 7.34, 14.45], [2.37, 0.93, 14.78], [0.0, 3.21, 15.11], [2.37, 4.73, 15.85], [2.37, 7.76, 17.33], [2.37, 0.6, 18.06], [0.0, 2.87, 18.4], [2.37, 5.14, 18.73], [0.0, 6.67, 19.46], [2.37, 1.01, 20.94], [0.0, 2.53, 21.68], [2.37, 4.81, 22.01], [0.0, 7.08, 22.34], [2.37, 8.6, 23.08], [0.0, 2.95, 24.56], [2.37, 4.47, 25.29], [0.01, 6.75, 25.6], [0.04, 0.3, 25.96], [2.42, 1.81, 26.58], [2.34, 5.01, 28.12], [-0.07, 6.54, 28.97], [2.25, 8.64, 29.44], [2.38, 2.29, 29.39], [0.04, 3.87, 29.94], [3.5, 0.2, 43.66], [-0.01, 2.21, 43.5], [-1.22, 8.28, 43.07], [2.47, 1.59, 43.1], [-0.11, 6.8, 41.56], [3.57, 0.11, 41.34], [1.16, 1.85, 40.94], [-1.08, 8.17, 40.74], [2.25, 0.37, 39.36], [0.01, 6.69, 39.18], [2.34, 8.43, 38.74], [1.29, 1.73, 38.54], [-1.29, 6.95, 37.18], [2.38, 0.25, 36.99], [-0.02, 1.97, 36.56], [-2.25, 8.3, 36.35], [1.08, 0.5, 34.99], [-1.17, 6.82, 34.77], [1.19, 8.55, 34.36], [0.12, 1.86, 34.19], [2.29, 7.06, 32.61], [1.23, 0.4, 32.67], [3.54, 2.1, 32.18], [1.31, 8.46, 32.06], [-0.05, 4.54, 43.66], [1.17, 6.55, 43.5], [2.34, 3.94, 43.07], [-1.08, 5.93, 43.1], [3.44, 2.46, 41.56], [0.02, 4.45, 41.34], [2.35, 6.19, 40.94], [2.47, 3.83, 40.74], [-1.3, 4.71, 39.36], [3.56, 2.35, 39.18], [1.16, 4.09, 38.74], [2.47, 6.07, 38.54], [2.26, 2.61, 37.18], [-1.17, 4.59, 36.99], [1.17, 6.32, 36.54], [1.3, 3.96, 36.36], [2.27, 4.84, 34.99], [2.38, 2.48, 34.8], [-0.01, 4.23, 34.39], [1.3, 6.2, 34.15], [1.06, 2.73, 32.72], [2.41, 4.72, 32.67], [0.04, 6.45, 32.07], [0.07, 4.11, 32.16]], "largest_force_eV_per_A": 0.034}, "notes_on_the_results": {"warnings": ["The comparison with measurements had no search of the whole zone, and took every spin–orbit shift from r²SCAN, so it doesn't test how the edges of CaMg₂Bi₂ are found here."], "why_null": "Values of electron_barrier_eV, hole_barrier_eV and interface_dipole_eV that aren't known to be sound are left out."}, "run_times": ["structure search with the learned potential PET-MAD and D3 (83 atoms): 157 s on 16 vCPUs (AMD EPYC).", "r²SCAN+rVV10 potentials and edges of a bulk crystal in our DFT code (5 atoms): 5 s on 16 vCPUs (AMD EPYC).", "HSE06 band edges of a bulk crystal in our DFT code (5 atoms): 15 s on 16 vCPUs (AMD EPYC).", "r²SCAN+rVV10 relaxation of a slab in our DFT code, 3 runs (35 to 83 atoms): 48 to 202 s each on 16 vCPUs (AMD EPYC).", "r²SCAN+rVV10 single point of a slab in our DFT code, 3 runs (35 to 83 atoms): 50 to 206 s each on 16 vCPUs (AMD EPYC).", "HSE06 band edges of CaMg₂Bi₂, at listed points and over the zone, in our DFT code (5 atoms): 13 s on 16 vCPUs (AMD EPYC).", "HSE06 band edges of CaMg₂Bi₂ over the zone, without and with spin–orbit coupling, each started from r²SCAN, in our DFT code (5 atoms): 109 s on 16 vCPUs (Intel Xeon)."]}